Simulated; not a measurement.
{"formula": "GdB6O9(OH)3", "space_group": "R3c", "property": "effective masses", "method": {"name": "r²SCAN without spin–orbit coupling or phonons, as the bare bands' conductivity masses, averaged over each edge's carriers at 300 K", "program": "The DFT code and BoltzTraP2 26.3.1"}, "notes": ["A carrier's mass is the harmonic mean over directions.", "The distance to the next band is the least at one k-point, among the states within 0.1 eV of the edge.", "A density-of-states mass is that of one band with both spins which would hold as many carriers.", "Spin–orbit coupling on its heavy atoms can change the masses markedly.", "The moments are held in their order, which a real crystal may have lost at 300 K. Another order, even of nearly the same energy, can halve or double a heavy mass.", "Values are capped at 50 mₑ. A heavier mass is only rough, and the interpolation's noise can make it far too light.", "Coordinates of k are in the reciprocal axes of the conventional cell.", "The remaining notes are on the crystal's structure and ground state.", "The gap in r²SCAN is typically 20 to 30% too narrow, by our tests.", "r²SCAN can choose the wrong magnetic order, or give one to a crystal that really has none."], "caution": "Some of these results are doubtful; see the notes after them.", "values": {"electron_mass_mₑ": "over 50", "electron_density_of_states_mass_mₑ": 50, "effective_density_of_conduction_states_at_300_K_per_cm3": 8.8e+21, "conduction_bottom_at": "Γ", "distance_to_the_next_conduction_band_of_its_spin_eV": 0.0, "distance_to_the_conduction_bottom_of_the_other_spin_eV": 1.45, "hole_mass_mₑ": 10, "hole_masses_by_direction_mₑ": {"in the ab plane": 12, "along c": 7.4}, "hole_density_of_states_mass_mₑ": 10, "effective_density_of_valence_states_at_300_K_per_cm3": 8e+20, "valence_top_at": "near k = (0.14, 0.14, 0)", "distance_to_the_next_valence_band_of_its_spin_eV": 0.0, "distance_to_the_valence_top_of_the_other_spin_eV": 0.05}, "structure": {"cell": {"a": 8.434, "c": 20.689}, "sites": [["Gd", "6a", 0, 0, -0.0001], ["H", "18b", 0.0837, 0.5347, 0.0531], ["B", "18b", -0.0003, 0.2935, 0.5836], ["B", "18b", 0.0985, 0.4245, 0.8012], ["O", "18b", 0.0659, 0.2418, 0.9261], ["O", "18b", 0.0921, 0.2262, 0.0833], ["O", "18b", 0.0919, 0.3431, 0.1855], ["O", "18b", 0.1397, 0.3356, 0.3006]], "relaxed_in": "r²SCAN", "starting_structure": "a guess, made by putting other elements into another crystal's structure, and relaxing or resizing it with learned potentials"}, "ground_state": {"method": "r²SCAN", "program": "dft", "energy_above_hull_meV_per_atom": 0, "magnetic_order": "ferromagnetic", "kind_of_order_is_decided_in_this_method": false}, "notes_on_the_results": {"notes": ["Electrons, whose edge lies at Γ: 1300 mₑ in all directions. Their density-of-states mass, that of one band with both spins which would hold as many carriers as all their valleys do, is 49.8 mₑ. At the edge's own wavevector, the next band of its spin lies 0.01 eV higher. Among the states within 0.1 eV of the edge, that vertical distance falls to zero. The other spin's edge lies about 1.45 eV higher.", "HSE06 puts the valence top at Γ, so the holes' masses may differ from these.", "HSE06 puts the conduction bottom in the other spin, so the electrons' masses may differ from these.", "The conduction bottom is probably gadolinium's empty 4f level, as it chiefly was in 161 of the 162 similar crystals with such heavy electrons whose edges we analysed. The electrons' masses then depend strongly on where that level falls, and in one repeat a second code's was nearly three times as heavy.", "The remaining notes are on the crystal's structure and ground state.", "The magnetic order is undecided, since the lowest states are too close to rank with confidence."], "on_the_method": {"known_error": "We have no test on magnets or on bands as narrow as its electrons' and holes', whose masses depend strongly on the functional, and whose real carriers often hop as small polarons."}}, "run_times": {"this_property": ["r²SCAN single point with band energies, 6 runs (44 atoms, 98 k-points, spin-polarised): from 35 s (bands at 1 k-point) to 7.3 min (bands at 320 k-points) on 16 vCPUs (Intel Xeon), summing to 20 min.", "BoltzTraP2, band interpolation and Boltzmann transport (44 atoms, 31 bands, 225 irreducible k-points): 8 s on 4 vCPUs (AMD EPYC).", "Together these used 5.3 vCPU-hours."]}}